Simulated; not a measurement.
{"material": "P2₁/c MoO₂(010) on R-3c Al₂O₃(0001)", "family": "metals on semiconductors and insulators", "design": {"substrate": "Al2O3", "film": "MoO2", "fit": 1}, "method": "One abrupt interface between two stoichiometric slabs in vacuum, at 0 K, with the film strained to the substrate. Indices are on the axes of each space group's standard setting. Each crystal was relaxed beforehand in r²SCAN+rVV10 in VASP. The learned potential PET-MAD ranked its faces and endings, and with D3 chose the arrangement, and but for magnetic metals and some other magnets set the film's thinning and inner displacements and each slab's far face, which DFT holds as they are. r²SCAN+rVV10 in our DFT code (PAW, 480 eV, dipole correction) relaxed up to 6 Å on each side of the interface, and the same atoms of each slab alone, for up to three pairs of endings. The values are those of the pair with the highest work of separation less the cost of its two cuts, which is the potential's less what the bare slabs gain in DFT. Band edges are those of the unstrained bulk crystals in HSE06, plus any spin–orbit shift from r²SCAN in VASP, lined up by the atoms' potentials in each slab's middle, and followed to the interface along any field there.", "check_against_measurements": {"summary": "The barriers were compared with published measurements on 249 pairs, whatever face was measured and with a pair's two barriers related by its measured gap, and were 0.45 eV off for electrons and 0.53 for holes (root mean square), with the largest misses on wide gaps. Their differences between two substrates under one metal beat predicting none, though for electrons only narrowly without the gaps of over 5 eV, but those between two metals on one substrate didn't: they were 0.44 eV off against 0.38, though 70% of those measured at 0.2 eV or more had the right sign. The works were compared with those of 62 pairs, mostly from liquid drops on ceramics or glass and then raised by 28% (the median by which the solid metals' calculated surface energies exceed their liquids' measured surface tensions), and were 0.76 J/m² too high on average, most of all on nitrides, SiC and diamond, and their differences were worse than predicting none (1.04 against 0.54 J/m²). The dipole is unchecked. Where two metals' barriers were calculated to differ by 0.65 eV or more, the measured difference was typically a third of that, so a ranking of metals is the calculation's, and may not hold in real contacts. The 25 electron barriers that were calculated at 0.6 eV or less, with 1.5 eV or more for holes, were 0.5 eV too low on average. About a fifth of the library was added after this comparison: most of its magnets, ordered alloys and semimetals, every crystal of over 24 atoms, and those with Pr, Nd or a noble gas. Eleven electron barriers with those metals, seven of them Cr's, were then 0.77 eV off, or 0.43 without Cr on BN, which was 2.2 eV too low. Three more were stopped unfinished.", "properties": {"electron barrier": {"bar": "missed, with an error in a change of substrate of 0.63 eV, against a bar of 0.40 and 1.31 for predicting no change", "least_change_taken_as_resolved": "0.65 eV"}, "hole barrier": {"bar": "missed, with an error in a change of substrate of 0.80 eV, against a bar of 0.40 and 1.71 for predicting no change", "least_change_taken_as_resolved": "0.8 eV"}}, "failed": {"a barrier's change between two metals on one substrate": "an error of 0.44 eV, against a bar of 0.40 and 0.38 for predicting no change", "work of separation": "an error in a change of 1.04 J/m², against a bar of 0.45 and 0.54 for predicting no change"}}, "known_limit": "Against measurements of liquid metals on crystals with a gap, this method's works of separation did worse than predicting no change. They are those of ideal, clean faces, and can be many times the measured ones, above all on diamond, SiC and nitrides. Our DFT code often warns that a k-mesh, which is shifted off Γ, lacks the crystal's symmetry. For 107 bulk crystals with that warning, the HSE06 gaps were within 0.1 eV of VASP's. Its effect on the slabs is untested.", "warnings": ["MoO₂ is taken to have no magnetic order, and so has no spin here, whether or not r²SCAN would give it a moment.", "Nothing tests how far the two crystals would react in time, or whether this interface could be grown. Other faces, endings or oxygen contents can give very different values."], "caution": "Some of these results are doubtful; see the notes after them.", "substrate": {"formula": "Al2O3", "space_group": "R-3c", "lattice_lengths_A": [4.749, 4.749, 12.952], "face": "(0001)", "cells_in_the_ending": 1, "outer_planes_before_relaxing": "Al, O₃ at 0.8 Å, Al at 1.7 Å, Al at 2.2 Å", "on_the_relaxed_bare_face": "each element's outermost atom lies at a depth of 0.0 Å for Al and 0.2 Å for O", "hse06_gap_eV": 8.2, "r2scan_rvv10_gap_without_spin_orbit_coupling_eV": 7.18, "spin_orbit_coupling_included": false, "bare_ionisation_energy_eV": 7.6, "bare_electron_affinity_eV": -0.6}, "film": {"formula": "MoO2", "space_group": "P2_1/c", "lattice_lengths_A": [5.534, 4.865, 5.636], "face": "(010)", "cells_in_the_ending": 1, "outer_planes_before_relaxing": "O₂, Mo₂ at 1.1 Å, O₂ at 2.1 Å, O₂ at 2.5 Å", "on_the_relaxed_bare_face": "each element's outermost atom lies at a depth of 0.0 Å for O and 1.3 Å for Mo", "note": "The lattice lengths are the unstrained crystal's, and the bare levels the strained film's.", "bare_work_function_eV": 6.18}, "fit": "3 cells of MoO₂(010) on 4 of Al₂O₃(0001), with [10-1] along [1-210], in 78.1 Å² and 250 atoms; the film is strained by −0.6% and −2.8% in the plane and +2.1% along its normal", "values": {"electron_barrier_eV": 6.6, "hole_barrier_eV": 1.59, "work_of_separation_J_per_m2": 0.68, "shortest_distance_across_A": 1.86, "interface_dipole_eV": 0.17}, "standard_errors": {}, "definitions": {"electron_barrier_eV": "The substrate's conduction edge less the Fermi level.", "hole_barrier_eV": "The Fermi level less the substrate's valence edge.", "work_of_separation_J_per_m2": "The energy to part the interface into two relaxed slabs, with the film still strained.", "shortest_distance_across_A": "The shortest distance between an atom of the substrate and one of the film.", "interface_dipole_eV": "How far joining raises the film's levels against the substrate's, from where a common vacuum level puts them."}, "search": ["the learned potential PET-MAD, with D3's dispersion, relaxed 32 placings, and has a work of separation of 0.72 J/m² for this one", "Al₂O₃ ends, before relaxing and in one cell of its face, in Al, O₃ at 0.8 Å, Al at 1.7 Å, Al at 2.2 Å", "MoO₂ ends, before relaxing and in one cell of its face, in O₂, Mo₂ at 1.1 Å, O₂ at 2.1 Å, O₂ at 2.5 Å"], "other_endings": [], "bonding": "shortest distance across 1.86 Å (O–Al, the film's atom first); contacts within 1.17 times their covalent radii and 0.7 Å of both atoms' shortest: O–Al 2.6 per nm² at 1.86–1.87 Å", "structure": {"cell_A": [[9.498, 0.0, 0.0], [-4.749, 8.226, 0.0], [0.0, 0.0, 44.8]], "symbols": "Al O O O Al Al O O O Al Al O O O Al Al O O O Al Al O O O Al Al O O O Al Al O O O Al Al O O O Al Al O O O Al Al O O O Al Al O O O Al Al O O O Al Al O O O Al Al O O O Al Al O O O Al Al O O O Al Al O O O Al Al O O O Al Al O O O Al Al O O O Al Al O O O Al Al O O O Al Al O O O Al Al O O O Al Al O O O Al Al O O O Al Al O O O Al Al O O O Al Al O O O Al Al O O O Al Al O O O Al Al O O O Al O O Mo Mo O O O O Mo Mo O O O O Mo Mo O O O O Mo Mo O O O O Mo Mo O O O O Mo Mo O O O O Mo Mo O O O O Mo Mo O O O O Mo Mo O O O O Mo Mo O O O O Mo Mo O O O O Mo Mo O O O O Mo Mo O O O O Mo Mo O O O O Mo Mo O O", "substrate_atoms": 160, "positions_from_the_learned_potential_A": [[0.0, 2.74, 7.21], [0.8, 1.27, 7.4], [0.87, 4.17, 7.4], [3.07, 2.78, 7.4], [2.37, 1.37, 8.28], [7.12, 4.11, 8.55], [1.64, 0.09, 9.55], [3.85, 1.37, 9.55], [1.63, 2.65, 9.55], [0.0, 2.74, 10.42], [2.37, 1.37, 10.88], [0.73, 4.0, 11.73], [-1.45, 2.74, 11.73], [0.73, 1.48, 11.73], [2.37, 4.11, 12.56], [0.0, 2.74, 13.05], [1.65, 2.85, 13.88], [-0.92, 4.11, 13.88], [4.02, 1.26, 13.88], [2.37, 1.37, 14.72], [0.0, 0.0, 15.2], [3.1, 2.63, 16.04], [0.92, 1.37, 16.04], [3.1, 0.11, 16.04], [-0.0, 2.74, 16.88], [2.37, 1.37, 17.36], [-0.73, 1.48, 18.2], [1.45, 2.74, 18.2], [-0.73, 4.0, 18.2], [2.37, 4.11, 19.08], [-0.0, 2.74, 19.55], [0.75, 1.26, 20.36], [0.91, 4.13, 20.36], [3.09, 2.84, 20.36], [2.37, 1.4, 21.41], [-0.0, 0.03, 21.66], [1.58, 0.11, 22.53], [3.88, 1.35, 22.51], [1.64, 2.7, 22.53], [0.01, 2.74, 23.1], [-2.37, 6.86, 7.21], [-1.57, 5.38, 7.4], [3.25, 0.06, 7.4], [0.7, 6.89, 7.4], [0.0, 5.48, 8.28], [4.75, 8.23, 8.55], [-0.74, 4.2, 9.55], [1.48, 5.48, 9.55], [-0.74, 6.76, 9.55], [-2.37, 6.85, 10.42], [-0.0, 5.48, 10.88], [-1.65, 8.11, 11.73], [-3.83, 6.85, 11.73], [-1.65, 5.6, 11.73], [-0.0, 8.23, 12.56], [-2.37, 6.85, 13.05], [-0.73, 6.97, 13.88], [-3.29, 8.23, 13.88], [1.65, 5.37, 13.88], [-0.0, 5.48, 14.72], [-2.37, 4.11, 15.2], [0.73, 6.74, 16.04], [-1.45, 5.48, 16.04], [0.73, 4.22, 16.04], [-2.37, 6.85, 16.88], [0.0, 5.48, 17.36], [-3.1, 5.6, 18.2], [-0.92, 6.85, 18.2], [-3.1, 8.11, 18.2], [4.75, 0.0, 19.08], [-2.37, 6.85, 19.52], [-1.63, 5.39, 20.38], [3.27, 0.0, 20.37], [0.74, 6.94, 20.38], [-0.0, 5.45, 21.4], [7.13, 4.08, 21.67], [-0.79, 4.17, 22.52], [1.5, 5.42, 22.53], [-0.69, 6.82, 22.51], [-2.38, 6.85, 22.67], [4.75, 2.74, 7.21], [5.55, 1.27, 7.4], [5.62, 4.17, 7.4], [7.82, 2.78, 7.4], [7.12, 1.37, 8.28], [2.37, 4.11, 8.55], [6.39, 0.09, 9.55], [8.6, 1.37, 9.55], [6.38, 2.65, 9.55], [4.75, 2.74, 10.42], [7.12, 1.37, 10.88], [5.48, 4.0, 11.73], [3.29, 2.74, 11.73], [5.48, 1.48, 11.73], [7.12, 4.11, 12.56], [4.75, 2.74, 13.05], [6.4, 2.85, 13.88], [3.83, 4.11, 13.88], [8.77, 1.26, 13.88], [7.12, 1.37, 14.72], [4.75, 0.0, 15.2], [7.85, 2.63, 16.04], [5.67, 1.37, 16.04], [7.85, 0.11, 16.04], [4.75, 2.74, 16.88], [7.12, 1.37, 17.36], [4.02, 1.48, 18.2], [6.2, 2.74, 18.2], [4.02, 4.0, 18.2], [7.12, 4.11, 19.08], [4.75, 2.74, 19.55], [5.49, 1.27, 20.36], [5.66, 4.12, 20.36], [7.84, 2.84, 20.35], [7.13, 1.4, 21.41], [4.75, 0.03, 21.66], [6.32, 0.12, 22.52], [8.64, 1.36, 22.51], [6.39, 2.7, 22.52], [4.74, 2.75, 23.01], [2.38, 6.86, 7.21], [3.18, 5.38, 7.4], [8.0, 0.06, 7.4], [5.45, 6.89, 7.4], [4.75, 5.48, 8.28], [0.0, 8.23, 8.55], [4.01, 4.2, 9.55], [6.23, 5.48, 9.55], [4.01, 6.76, 9.55], [2.37, 6.85, 10.42], [4.75, 5.48, 10.88], [3.1, 8.11, 11.73], [0.92, 6.85, 11.73], [3.1, 5.6, 11.73], [4.75, 8.23, 12.56], [2.37, 6.85, 13.05], [4.02, 6.97, 13.88], [1.45, 8.23, 13.88], [6.4, 5.37, 13.88], [4.75, 5.48, 14.72], [2.37, 4.11, 15.2], [5.48, 6.74, 16.04], [3.29, 5.48, 16.04], [5.48, 4.22, 16.04], [2.37, 6.85, 16.88], [4.75, 5.48, 17.36], [1.65, 5.6, 18.2], [3.83, 6.85, 18.2], [1.65, 8.11, 18.2], [0.0, 0.0, 19.08], [2.37, 6.86, 19.52], [3.11, 5.4, 20.37], [8.02, 0.0, 20.38], [-4.01, 6.94, 20.38], [4.75, 5.46, 21.39], [2.37, 4.08, 21.67], [3.95, 4.2, 22.5], [6.25, 5.41, 22.52], [4.05, 6.82, 22.51], [2.37, 6.86, 22.65], [4.34, 2.65, 37.59], [3.88, 5.45, 37.3], [-0.29, 1.22, 36.23], [4.36, 6.89, 36.14], [0.78, 2.73, 35.36], [0.89, 5.4, 35.28], [3.21, 4.04, 34.86], [3.07, 6.86, 34.79], [2.03, 2.86, 33.76], [2.14, 5.31, 33.7], [1.08, 1.3, 32.81], [0.94, 4.12, 32.7], [3.33, 2.74, 32.36], [3.47, 5.42, 32.28], [-0.24, 1.19, 31.31], [4.38, 6.97, 31.24], [0.69, 2.74, 30.29], [0.83, 5.41, 30.2], [3.22, 4.02, 29.83], [3.08, 6.84, 29.72], [2.0, 2.84, 28.83], [2.12, 5.29, 28.78], [1.04, 1.31, 27.73], [0.92, 4.1, 27.66], [3.2, 2.75, 27.17], [3.36, 5.42, 27.17], [-0.27, 1.26, 26.39], [4.45, 6.95, 26.32], [0.03, 2.72, 25.03], [-0.11, 5.52, 24.98], [4.34, 8.13, 37.59], [-0.87, 2.7, 37.3], [-0.29, 6.7, 36.23], [-0.38, 4.15, 36.14], [0.78, 8.21, 35.36], [5.64, 2.66, 35.28], [7.96, 1.3, 34.86], [-1.68, 4.12, 34.79], [6.78, 0.11, 33.76], [6.89, 2.56, 33.7], [1.08, 6.78, 32.81], [5.69, 1.38, 32.7], [3.33, 8.22, 32.36], [-1.28, 2.67, 32.28], [-0.24, 6.67, 31.31], [-0.37, 4.22, 31.24], [0.7, 8.22, 30.3], [5.59, 2.68, 30.22], [7.97, 1.29, 29.84], [-1.67, 4.12, 29.72], [6.75, 0.1, 28.85], [6.86, 2.56, 28.8], [1.06, 6.76, 27.79], [5.64, 1.37, 27.74], [7.96, 0.02, 27.22], [-1.43, 2.69, 27.16], [-0.21, 6.74, 26.42], [-0.36, 4.21, 26.33], [0.31, 8.2, 25.28], [4.67, 2.76, 24.89], [-0.41, 5.39, 37.59], [-0.87, 8.19, 37.3], [4.46, 3.96, 36.23], [4.36, 1.41, 36.14], [5.53, 5.47, 35.36], [-3.86, 8.15, 35.28], [-1.54, 6.78, 34.86], [3.07, 1.38, 34.79], [-2.72, 5.6, 33.76], [-2.61, 8.05, 33.7], [5.83, 4.04, 32.81], [-3.81, 6.86, 32.7], [-1.42, 5.48, 32.36], [-1.28, 8.16, 32.28], [4.51, 3.93, 31.31], [4.38, 1.48, 31.24], [5.44, 5.48, 30.3], [-3.92, 8.17, 30.2], [-1.53, 6.78, 29.84], [3.08, 1.38, 29.72], [-2.76, 5.59, 28.86], [-2.63, 8.05, 28.79], [5.77, 4.03, 27.81], [-3.83, 6.87, 27.72], [-1.54, 5.49, 27.22], [-1.38, 8.18, 27.2], [4.54, 4.0, 26.41], [4.44, 1.45, 26.34], [5.13, 5.45, 25.31], [9.37, 0.01, 24.96]], "relaxed_positions_A": [[0.0, 2.74, 7.21], [0.8, 1.27, 7.4], [0.87, 4.17, 7.4], [3.07, 2.78, 7.4], [2.37, 1.37, 8.28], [7.12, 4.11, 8.55], [1.64, 0.09, 9.55], [3.85, 1.37, 9.55], [1.63, 2.65, 9.55], [0.0, 2.74, 10.42], [2.37, 1.37, 10.88], [0.73, 4.0, 11.73], [-1.45, 2.74, 11.73], [0.73, 1.48, 11.73], [2.37, 4.11, 12.56], [0.0, 2.74, 13.05], [1.65, 2.85, 13.88], [-0.92, 4.11, 13.88], [4.02, 1.26, 13.88], [2.37, 1.37, 14.72], [0.0, 0.0, 15.2], [3.1, 2.63, 16.04], [0.92, 1.37, 16.04], [3.1, 0.11, 16.04], [0.0, 2.74, 16.88], [2.37, 1.37, 17.36], [-0.73, 1.48, 18.2], [1.45, 2.74, 18.2], [-0.73, 4.0, 18.2], [2.36, 4.09, 19.06], [-0.01, 2.75, 19.54], [0.73, 1.26, 20.36], [0.91, 4.12, 20.37], [3.09, 2.86, 20.37], [2.36, 1.4, 21.41], [0.01, 0.04, 21.7], [1.59, 0.11, 22.53], [3.88, 1.35, 22.51], [1.65, 2.7, 22.54], [0.0, 2.75, 23.0], [-2.37, 6.86, 7.21], [-1.57, 5.38, 7.4], [3.25, 0.06, 7.4], [0.7, 6.89, 7.4], [0.0, 5.48, 8.28], [4.75, 8.23, 8.55], [-0.74, 4.2, 9.55], [1.48, 5.48, 9.55], [-0.74, 6.76, 9.55], [-2.37, 6.85, 10.42], [-0.0, 5.48, 10.88], [-1.65, 8.11, 11.73], [-3.83, 6.85, 11.73], [-1.65, 5.6, 11.73], [0.0, 8.23, 12.56], [-2.37, 6.85, 13.05], [-0.73, 6.97, 13.88], [-3.29, 8.23, 13.88], [1.65, 5.37, 13.88], [0.0, 5.48, 14.72], [-2.37, 4.11, 15.2], [0.73, 6.74, 16.04], [-1.45, 5.48, 16.04], [0.73, 4.22, 16.04], [-2.37, 6.85, 16.88], [0.0, 5.48, 17.36], [-3.1, 5.6, 18.2], [-0.92, 6.85, 18.2], [-3.1, 8.11, 18.2], [4.76, 0.02, 19.07], [-2.37, 6.85, 19.45], [-1.64, 5.44, 20.42], [3.26, -0.03, 20.41], [0.82, 6.94, 20.43], [0.01, 5.45, 21.44], [7.12, 4.09, 21.67], [-0.8, 4.18, 22.51], [1.51, 5.42, 22.53], [-0.7, 6.82, 22.49], [-2.38, 6.85, 22.21], [4.75, 2.74, 7.21], [5.55, 1.27, 7.4], [5.62, 4.17, 7.4], [7.82, 2.78, 7.4], [7.12, 1.37, 8.28], [2.37, 4.11, 8.55], [6.39, 0.09, 9.55], [8.6, 1.37, 9.55], [6.38, 2.65, 9.55], [4.75, 2.74, 10.42], [7.12, 1.37, 10.88], [5.48, 4.0, 11.73], [3.29, 2.74, 11.73], [5.48, 1.48, 11.73], [7.12, 4.11, 12.56], [4.75, 2.74, 13.05], [6.4, 2.85, 13.88], [3.83, 4.11, 13.88], [8.77, 1.26, 13.88], [7.12, 1.37, 14.72], [4.75, 0.0, 15.2], [7.85, 2.63, 16.04], [5.67, 1.37, 16.04], [7.85, 0.11, 16.04], [4.75, 2.74, 16.88], [7.12, 1.37, 17.36], [4.02, 1.48, 18.2], [6.2, 2.74, 18.2], [4.02, 4.0, 18.2], [7.11, 4.1, 19.06], [4.75, 2.75, 19.53], [5.48, 1.27, 20.36], [5.65, 4.12, 20.37], [7.84, 2.85, 20.36], [7.12, 1.41, 21.41], [4.76, 0.04, 21.7], [6.35, 0.11, 22.51], [8.64, 1.37, 22.48], [6.4, 2.7, 22.54], [4.75, 2.75, 22.96], [2.38, 6.86, 7.21], [3.18, 5.38, 7.4], [8.0, 0.06, 7.4], [5.45, 6.89, 7.4], [4.75, 5.48, 8.28], [0.0, 8.23, 8.55], [4.01, 4.2, 9.55], [6.23, 5.48, 9.55], [4.01, 6.76, 9.55], [2.37, 6.85, 10.42], [4.75, 5.48, 10.88], [3.1, 8.11, 11.73], [0.92, 6.85, 11.73], [3.1, 5.6, 11.73], [4.75, 8.23, 12.56], [2.37, 6.85, 13.05], [4.02, 6.97, 13.88], [1.45, 8.23, 13.88], [6.4, 5.37, 13.88], [4.75, 5.48, 14.72], [2.37, 4.11, 15.2], [5.48, 6.74, 16.04], [3.29, 5.48, 16.04], [5.48, 4.22, 16.04], [2.37, 6.85, 16.88], [4.75, 5.48, 17.36], [1.65, 5.6, 18.2], [3.83, 6.85, 18.2], [1.65, 8.11, 18.2], [0.01, 0.02, 19.07], [2.38, 6.85, 19.44], [3.11, 5.45, 20.43], [8.01, -0.05, 20.42], [-3.94, 6.94, 20.44], [4.76, 5.45, 21.44], [2.37, 4.09, 21.68], [3.94, 4.2, 22.54], [6.26, 5.41, 22.53], [4.05, 6.81, 22.53], [2.37, 6.85, 22.15], [4.18, 2.67, 37.38], [3.73, 5.47, 37.09], [-0.44, 1.24, 36.01], [4.21, 6.91, 35.93], [0.63, 2.75, 35.14], [0.73, 5.43, 35.06], [3.05, 4.06, 34.64], [2.92, 6.89, 34.58], [1.88, 2.88, 33.55], [1.99, 5.33, 33.49], [0.93, 1.32, 32.59], [0.79, 4.14, 32.48], [3.18, 2.76, 32.15], [3.32, 5.44, 32.06], [-0.39, 1.21, 31.09], [4.22, 6.99, 31.02], [0.56, 2.77, 30.09], [0.7, 5.44, 29.99], [3.1, 4.05, 29.59], [2.95, 6.86, 29.49], [1.86, 2.88, 28.61], [1.98, 5.31, 28.55], [0.84, 1.37, 27.6], [0.7, 4.12, 27.52], [3.02, 2.76, 26.94], [3.15, 5.41, 26.81], [-0.45, 1.38, 26.23], [4.3, 6.95, 25.98], [-0.1, 2.75, 24.86], [-0.1, 5.52, 24.95], [4.18, 8.15, 37.38], [-1.02, 2.73, 37.09], [-0.44, 6.72, 36.01], [-0.54, 4.17, 35.93], [0.63, 8.24, 35.14], [5.48, 2.68, 35.06], [7.8, 1.32, 34.64], [-1.83, 4.14, 34.58], [6.63, 0.14, 33.55], [6.74, 2.59, 33.49], [0.93, 6.81, 32.59], [5.54, 1.4, 32.48], [3.18, 8.24, 32.15], [-1.43, 2.7, 32.06], [-0.39, 6.7, 31.09], [-0.53, 4.25, 31.02], [0.55, 8.24, 30.09], [5.45, 2.68, 30.04], [7.84, 1.32, 29.61], [-1.83, 4.13, 29.49], [6.63, 0.13, 28.61], [6.69, 2.56, 28.6], [0.9, 6.83, 27.59], [5.44, 1.36, 27.56], [7.82, 0.04, 27.0], [-1.76, 2.69, 26.86], [-0.4, 6.85, 26.26], [-0.55, 4.14, 26.19], [-0.06, 8.17, 24.94], [4.69, 2.74, 24.83], [-0.56, 5.41, 37.38], [-1.02, 8.21, 37.09], [4.31, 3.98, 36.01], [4.21, 1.43, 35.93], [5.38, 5.5, 35.14], [-4.02, 8.17, 35.06], [-1.7, 6.8, 34.64], [2.92, 1.4, 34.58], [-2.87, 5.62, 33.55], [-2.76, 8.07, 33.49], [5.68, 4.06, 32.59], [-3.96, 6.89, 32.48], [-1.57, 5.5, 32.15], [-1.43, 8.18, 32.06], [4.36, 3.96, 31.09], [4.22, 1.5, 31.02], [5.3, 5.51, 30.11], [-4.05, 8.18, 30.03], [-1.69, 6.8, 29.61], [2.93, 1.38, 29.48], [-2.93, 5.64, 28.62], [-2.85, 8.06, 28.57], [5.57, 4.04, 27.68], [-4.1, 6.88, 27.57], [-1.72, 5.53, 26.96], [-1.73, 8.17, 26.89], [4.4, 4.01, 26.24], [4.21, 1.34, 26.18], [5.25, 5.47, 25.34], [9.13, 0.1, 24.8]], "largest_force_eV_per_A": 0.133}, "notes_on_the_results": {"warnings": ["The joined cell has rearranged, moving an atom of Al in Al₂O₃ by 1.2 Å, and another search could end elsewhere."]}, "run_times": ["structure search with the learned potential PET-MAD and D3 (250 atoms): 757 s on 16 vCPUs (AMD EPYC).", "r²SCAN+rVV10 potentials and edges of a bulk crystal in our DFT code (10 atoms): 8 s on 16 vCPUs (AMD EPYC).", "HSE06 band edges of a bulk crystal in our DFT code (10 atoms): 20 s on 16 vCPUs (Intel Xeon).", "r²SCAN+rVV10 relaxation of a slab in our DFT code, 4 runs (90 to 250 atoms): 125 to 1,187 s each on 16 vCPUs (AMD EPYC, Intel Xeon).", "r²SCAN+rVV10 single point of a slab in our DFT code, 3 runs (90 to 250 atoms): 35 to 453 s each on 16 vCPUs (AMD EPYC, Intel Xeon)."]}